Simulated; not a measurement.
{"formula": "KAlGe3O8", "space_group": "Cm", "property": "Bader charges", "method": {"name": "r²SCAN, with Bader's analysis of the density", "program": "our DFT code", "known_error": "In our tests on over 100 crystals, our DFT code's and VASP's mean charges of an element differed by 0.01 e in the median, and by about 0.3 e at most, in perchlorates, where our DFT code's match a calculation with all the electrons."}, "notes": ["Sites are numbered by element in the order of the structure's list, and are given only where an element's atoms differ by 0.05 e or more.", "A Bader charge is not an oxidation state: in a salt it's usually smaller, and in an alloy it also counts how the atoms share the space.", "Our own script averages the atoms' charges, and gives any maximum of the density on a bond between two like atoms of a non-metal or metalloid to those atoms.", "The remaining notes are on the crystal's structure and ground state.", "The gap in r²SCAN is typically 20 to 30% too narrow, by our tests."], "structure": {"cell": {"a": 13.632, "b": 2.877, "c": 9.69, "beta": 134.52}, "sites": [["K", "2a", 0, 0, 0], ["Al", "2a", 0.1474, 0, 0.8161], ["Ge", "2a", 0.3331, 0, 0.4878], ["Ge", "2a", 0.6605, 0, 0.5206], ["Ge", "2a", 0.8413, 0, 0.1739], ["O", "2a", 0.0369, 0, 0.3772], ["O", "2a", 0.2941, 0, 0.6443], ["O", "2a", 0.3316, 0, 0.2943], ["O", "2a", 0.3481, 0, 0.0536], ["O", "2a", 0.6526, 0, 0.9534], ["O", "2a", 0.6616, 0, 0.707], ["O", "2a", 0.6981, 0, 0.3583], ["O", "2a", 0.954, 0, 0.6228]], "relaxed_in": "r²SCAN", "starting_structure": "a guess, made by putting other elements into another crystal's structure, and relaxing or resizing it with learned potentials"}, "values": {"mean_charges_e": {"K": 0.87, "Al": 2.59, "Ge": 2.54, "O": -1.39}, "charges_of_unlike_sites_e": {"O1": -1.31, "O2": -1.31, "O3": -1.31, "O4": -1.4, "O5": -1.53, "O6": -1.53, "O7": -1.31, "O8": -1.4}, "mean_basin_volumes_Å3": {"K": 16.8, "Al": 3.2, "Ge": 6.1, "O": 12.1}}, "ground_state": {"method": "r²SCAN", "program": "our DFT code", "energy_above_hull_meV_per_atom": 0, "magnetic_order": "none"}, "run_times": {"this_property": ["Our DFT code, r²SCAN single point with Bader charges (13 atoms, 324 k-points): 26 s on 4 vCPUs (AMD EPYC)."]}}